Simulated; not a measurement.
{"series": "The coherent twin boundary on (1 1 2) in bcc V, by normal strain", "what_changes": "the normal strain", "about": "These values are gathered from the members' own records, and the series may have further members that aren't given here. A pair of members is compared in the methods that have both. The methods disagree on it if two put it in opposite orders, each by more than any stated margin, and it's otherwise too close to tell if one is within that margin. Signs are counted likewise. A percentage is null where the mean size is within the margin. Agreement between methods doesn't show that they're right.", "quantities": [{"quantity": "the fault's energy, in mJ/m²", "methods_and_checks": [{"for": ["−3% of normal strain", "+3% of normal strain"], "about": "r²SCAN relaxed a member in the DFT code, with plane waves and PAW, and any other functional is a single point on that structure, scaled to its own volume but for HSE06 and TASK. The strain lies along the normal, with the plane's lattice held, and the crystal free to shear. Every functional's energy is at r²SCAN's constant normal stress, and counts the work done against that, which is most of the strain's effect, so their agreement on it says little. Boundaries of this sort haven't been checked against measurements. The effect of strain or of carriers hasn't been checked against measurements."}, {"for": ["none"], "about": "r²SCAN relaxed a member in the DFT code, with plane waves and PAW, and any other functional is a single point on that structure, scaled to its own volume but for HSE06 and TASK. Boundaries of this sort haven't been checked against measurements."}], "members": [{"member": "−3% of normal strain", "note": "For 2 of the structures r²SCAN's search found a state with moments on most atoms of an element, of up to 0.7 μB, and up to 2.1 meV an atom lower. The host isn't a magnet, so that was taken as the functional's error, and the state without spin is given.", "r2SCAN": 230.0, "PBEsol": 255.0, "RPBE": 229.0, "LDA": 260.0}, {"member": "none", "note": "For 2 of the structures r²SCAN's search found a state with moments on most atoms of an element, of up to 1.0 μB, and up to 9.9 meV an atom lower. The host isn't a magnet, so that was taken as the functional's error, and the state without spin is given.", "r2SCAN": 228.0, "PBEsol": 254.0, "RPBE": 223.0, "LDA": 263.0}, {"member": "+3% of normal strain", "note": "For 2 of the structures r²SCAN's search found a state with moments on most atoms of an element, of up to 1.1 μB, and up to 15.3 meV an atom lower. The host isn't a magnet, so that was taken as the functional's error, and the state without spin is given.", "r2SCAN": 216.0, "PBEsol": 244.0, "RPBE": 209.0, "LDA": 257.0}], "agreement": {"margin": 2.0, "all methods": {"on_each_member's_sign": {"agree": 3, "disagree": 0}, "on_each_pair's_order": {"agree": 2, "disagree": 1}}, "PBEsol against r2SCAN": {"on_each_member's_sign": {"agree": 3, "disagree": 0}, "on_each_pair's_order": {"agree": 2, "disagree": 0, "too_close_to_tell": 1}, "mean_difference": 26.3, "mean_absolute_difference_as_percent_of_the_mean_size": 11.7, "mean_absolute_difference_in_changes_between_members_as_percent_of_their_mean_size": 21.4}, "RPBE against r2SCAN": {"on_each_member's_sign": {"agree": 3, "disagree": 0}, "on_each_pair's_order": {"agree": 2, "disagree": 0, "too_close_to_tell": 1}, "mean_difference": -4.33, "mean_absolute_difference_as_percent_of_the_mean_size": 1.9, "mean_absolute_difference_in_changes_between_members_as_percent_of_their_mean_size": 42.9}, "LDA against r2SCAN": {"on_each_member's_sign": {"agree": 3, "disagree": 0}, "on_each_pair's_order": {"agree": 2, "disagree": 0, "too_close_to_tell": 1}, "mean_difference": 35.3, "mean_absolute_difference_as_percent_of_the_mean_size": 15.7, "mean_absolute_difference_in_changes_between_members_as_percent_of_their_mean_size": 78.6}}}]}